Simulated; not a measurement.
{"series": "Wet etching by F⁻, with 4 further water molecules: Si–SiH₃, with OH or SiH₃ on the centre", "what_changes": "the number of SiH₃ groups on the centre", "about": "These values are gathered from the members' own records, and the series may have further members that aren't given here. A pair of members is compared in the methods that have both. The methods disagree on it if two put it in opposite orders, each by more than any stated margin, and it's otherwise too close to tell if one is within that margin. Signs are counted likewise. A percentage is null where the mean size is within the margin. Agreement between methods doesn't show that they're right.", "quantities": [{"quantity": "the free-energy barrier at 25 °C, in kJ/mol, as the largest rise from the separate reactants, their complex or an intermediate", "methods_and_checks": ["Each cluster is a free molecule, whose name gives the bond that breaks after a dash, or as atoms 1 and 2 of its SMILES, and one step's rate isn't a film's etch rate. The functionals' values are def2-TZVPD single points by PySCF 2.15.1, in SMD water unless another continuum is named, on B3LYP-D4's structures, which a learned potential proposed, and with B3LYP-D4's vibrations. Any CCSD(T) is Psi4 1.11's DLPNO, with MP2's correction to the basis limit and ωB97M-V's solvation. The separate reactants are the cluster alone, and the etchant with its waters, each at 1 mol/L but for water, which is pure. Every method's barrier is along the path whose top is the lowest found by ωB97M-V, though it may start from a minimum beside that path, and every method's highest free energy is on that same path, which needn't be the lowest by the other methods. These calculations missed their check against measurements. ωB97M-V's barriers are 13 kJ/mol (17%) off on average for molecules in water, and order 49 of 53 clearly different pairs rightly, but its differences are about as far off as the measured ones are large. Against films' etch rates it's 27 kJ/mol (30%) off for Si, Ge and their compounds, and 44 (54%) too low for metals' oxides. It orders only 24 of 35 clear pairs of films rightly, and wrongly makes nitride faster than silica in dilute HF, and Ge slower than Si in H₂O₂."], "members": [{"member": "Si(OH)₃–SiH₃", "note": "Associative.", "ωB97M-V": 58.5, "PBE0-D3(BJ)": 61.6, "r²SCAN-D4": 56.2, "LC-ωPBE-D3(BJ)": 83.8, "CCSD(T)": 68.6, "ωB97M-V in C-PCM": 46.8}, {"member": "Si(SiH₃)(OH)₂–SiH₃", "note": "Associative.", "ωB97M-V": 56.0, "PBE0-D3(BJ)": 60.3, "r²SCAN-D4": 53.7, "LC-ωPBE-D3(BJ)": 77.7, "CCSD(T)": 64.2, "ωB97M-V in C-PCM": 48.5}, {"member": "Si(SiH₃)₂(OH)–SiH₃", "note": "Associative.", "ωB97M-V": 81.9, "PBE0-D3(BJ)": 89.9, "r²SCAN-D4": 83.4, "LC-ωPBE-D3(BJ)": 106.9, "ωB97M-V in C-PCM": 71.5}], "agreement": {"margin": 4.0, "all methods": {"on_each_member's_sign": {"agree": 3, "disagree": 0}, "on_each_pair's_order": {"agree": 2, "disagree": 0, "too_close_to_tell": 1}}, "PBE0-D3(BJ) against ωB97M-V": {"on_each_member's_sign": {"agree": 3, "disagree": 0}, "on_each_pair's_order": {"agree": 2, "disagree": 0, "too_close_to_tell": 1}, "mean_difference": 5.13, "mean_absolute_difference_as_percent_of_the_mean_size": 7.8, "mean_absolute_difference_in_changes_between_members_as_percent_of_their_mean_size": 18.9}, "r²SCAN-D4 against ωB97M-V": {"on_each_member's_sign": {"agree": 3, "disagree": 0}, "on_each_pair's_order": {"agree": 2, "disagree": 0, "too_close_to_tell": 1}, "mean_difference": -1.03, "mean_absolute_difference_as_percent_of_the_mean_size": 3.1, "mean_absolute_difference_in_changes_between_members_as_percent_of_their_mean_size": 14.7}, "LC-ωPBE-D3(BJ) against ωB97M-V": {"on_each_member's_sign": {"agree": 3, "disagree": 0}, "on_each_pair's_order": {"agree": 2, "disagree": 0, "too_close_to_tell": 1}, "mean_difference": 24.0, "mean_absolute_difference_as_percent_of_the_mean_size": 36.7, "mean_absolute_difference_in_changes_between_members_as_percent_of_their_mean_size": 13.9}, "ωB97M-V in C-PCM against ωB97M-V": {"on_each_member's_sign": {"agree": 3, "disagree": 0}, "on_each_pair's_order": {"agree": 2, "disagree": 0, "too_close_to_tell": 1}, "mean_difference": -9.87, "mean_absolute_difference_as_percent_of_the_mean_size": 15.1, "mean_absolute_difference_in_changes_between_members_as_percent_of_their_mean_size": 16.2}, "CCSD(T) against ωB97M-V": {"on_each_member's_sign": {"agree": 2, "disagree": 0}, "on_each_pair's_order": {"agree": 0, "disagree": 0, "too_close_to_tell": 1}, "mean_difference": 9.15, "mean_absolute_difference_as_percent_of_the_mean_size": 16.0, "mean_absolute_difference_in_changes_between_members_as_percent_of_their_mean_size": null}}}, {"quantity": "the path's highest free energy above the separate reactants at 25 °C, in kJ/mol", "methods_and_checks": ["Each cluster is a free molecule, whose name gives the bond that breaks after a dash, or as atoms 1 and 2 of its SMILES, and one step's rate isn't a film's etch rate. The functionals' values are def2-TZVPD single points by PySCF 2.15.1, in SMD water unless another continuum is named, on B3LYP-D4's structures, which a learned potential proposed, and with B3LYP-D4's vibrations. Any CCSD(T) is Psi4 1.11's DLPNO, with MP2's correction to the basis limit and ωB97M-V's solvation. The separate reactants are the cluster alone, and the etchant with its waters, each at 1 mol/L but for water, which is pure. Every method's barrier is along the path whose top is the lowest found by ωB97M-V, though it may start from a minimum beside that path, and every method's highest free energy is on that same path, which needn't be the lowest by the other methods. These calculations missed their check against measurements. ωB97M-V's barriers are 13 kJ/mol (17%) off on average for molecules in water, and order 49 of 53 clearly different pairs rightly, but its differences are about as far off as the measured ones are large. Against films' etch rates it's 27 kJ/mol (30%) off for Si, Ge and their compounds, and 44 (54%) too low for metals' oxides. It orders only 24 of 35 clear pairs of films rightly, and wrongly makes nitride faster than silica in dilute HF, and Ge slower than Si in H₂O₂."], "members": [{"member": "Si(OH)₃–SiH₃", "ωB97M-V": 58.5, "PBE0-D3(BJ)": 61.6, "r²SCAN-D4": 56.2, "LC-ωPBE-D3(BJ)": 83.8, "CCSD(T)": 68.6, "ωB97M-V in C-PCM": 46.8}, {"member": "Si(SiH₃)(OH)₂–SiH₃", "ωB97M-V": 56.0, "PBE0-D3(BJ)": 60.3, "r²SCAN-D4": 53.7, "LC-ωPBE-D3(BJ)": 77.7, "CCSD(T)": 64.2, "ωB97M-V in C-PCM": 48.5}, {"member": "Si(SiH₃)₂(OH)–SiH₃", "ωB97M-V": 81.9, "PBE0-D3(BJ)": 89.9, "r²SCAN-D4": 83.4, "LC-ωPBE-D3(BJ)": 106.9, "ωB97M-V in C-PCM": 71.5}], "agreement": {"margin": 4.0, "all methods": {"on_each_member's_sign": {"agree": 3, "disagree": 0}, "on_each_pair's_order": {"agree": 2, "disagree": 0, "too_close_to_tell": 1}}, "PBE0-D3(BJ) against ωB97M-V": {"on_each_member's_sign": {"agree": 3, "disagree": 0}, "on_each_pair's_order": {"agree": 2, "disagree": 0, "too_close_to_tell": 1}, "mean_difference": 5.13, "mean_absolute_difference_as_percent_of_the_mean_size": 7.8, "mean_absolute_difference_in_changes_between_members_as_percent_of_their_mean_size": 18.9}, "r²SCAN-D4 against ωB97M-V": {"on_each_member's_sign": {"agree": 3, "disagree": 0}, "on_each_pair's_order": {"agree": 2, "disagree": 0, "too_close_to_tell": 1}, "mean_difference": -1.03, "mean_absolute_difference_as_percent_of_the_mean_size": 3.1, "mean_absolute_difference_in_changes_between_members_as_percent_of_their_mean_size": 14.7}, "LC-ωPBE-D3(BJ) against ωB97M-V": {"on_each_member's_sign": {"agree": 3, "disagree": 0}, "on_each_pair's_order": {"agree": 2, "disagree": 0, "too_close_to_tell": 1}, "mean_difference": 24.0, "mean_absolute_difference_as_percent_of_the_mean_size": 36.7, "mean_absolute_difference_in_changes_between_members_as_percent_of_their_mean_size": 13.9}, "ωB97M-V in C-PCM against ωB97M-V": {"on_each_member's_sign": {"agree": 3, "disagree": 0}, "on_each_pair's_order": {"agree": 2, "disagree": 0, "too_close_to_tell": 1}, "mean_difference": -9.87, "mean_absolute_difference_as_percent_of_the_mean_size": 15.1, "mean_absolute_difference_in_changes_between_members_as_percent_of_their_mean_size": 16.2}, "CCSD(T) against ωB97M-V": {"on_each_member's_sign": {"agree": 2, "disagree": 0}, "on_each_pair's_order": {"agree": 0, "disagree": 0, "too_close_to_tell": 1}, "mean_difference": 9.15, "mean_absolute_difference_as_percent_of_the_mean_size": 16.0, "mean_absolute_difference_in_changes_between_members_as_percent_of_their_mean_size": null}}}]}